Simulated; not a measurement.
{"property": "local vibrational modes of a defect", "host": "wurtzite AlN", "formula": "AlN", "defect": "Be on a site of Al paired with Ge on a site of Al", "symbol": "Be_Al–Ge_Al", "charge": "+1", "space_group_of_the_host": "P6_3mc", "series": ["Local modes of Be on a site of Al paired with another defect, in wurtzite AlN", "Local modes of Be_Al–Ge_Al in wurtzite AlN, by charge", "Local modes of Be_Al–Ge_Al(+1) across hosts"], "method": "Every value is calculated by DFT, and not measured, in the plane-wave PAW program VASP 6.6.1, and is in the meta-GGA r²SCAN unless it's under another method's name. The cell has 72 sites, on the lattice of r²SCAN in our DFT code, with one mean-value k-point, a cutoff of 500 eV and the PAW files Al, Be, Ge_d and N_GW_new. Its charge has a uniform background, and its forces no correction for that. Each run began with a rough one in PBEsol, from neutral atoms, whose mismatch in charge can set off a BRMIX warning there. The form and spin that it starts from were the lowest at this charge in HSE06, in a search of many sites, shapes and spins in our DFT code, on an earlier build, in which this charge is stable for some Fermi levels. That leaves out states whose carrier spreads into the host's bands. Such a search misses a lower form in about 4% of cases. r²SCAN relaxed that start, and moved the light atom (Be#1) by ±0.02 Å along three axes. The other force constants began as the perfect supercell's in r²SCAN, with guessed springs for new bonds. Those that a local mode needs were then calculated, by further moves along it, until at least 95% of it lay along calculated moves. That analysis is by our own code. To compare methods, the screened hybrid HSE06 and the GGAs PBEsol and RPBE were each set to relax the defect in that cell, and to move it there along the highest of those modes, up to three (only the highest of a degenerate set), allowing for a small change in their shape. All keep that one lattice. Each method's own would change its values. There is no dispersion term, spin–orbit coupling, temperature or zero-point expansion of the lattice.", "lab_check": "For modes of heavier atoms, r²SCAN passed a check against 45 measured lines in semiconductors, with none in an oxide. It found no mode for one. Its harmonic values of the rest were 2.0% off on average and 9% at worst, and its changes between defects in one host were 8% off, with the right sign in 269 of the 270 that were over 3%. HSE06 was about 2% off, and PBEsol and RPBE 3 to 4% too low. Over both H and heavier atoms, 45 isotope shifts were 4.6% off. Most of the measured lines were read in abstracts, reviews and tables, and no mode in a gap of the host's bands was among them.", "known_error": "In 95 defects in oxides, nitrides and other crystals with wide gaps, a cell of about twice this size changed local modes by 0.5% on average and 2.6% at most, but for one that relaxed otherwise. A 2×2×2 k-mesh changed those of about 120 defects by 0.2% on average and 3% at most. Harder PAW files at 950 eV changed 115 defects' modes by 0.5% on average and 7% at most. Moving every atom changed three defects' by at most 0.2%. A mode near a band's edge can count as local in one cell and not in another, and one can be missed if it's weakly localised, above all in a gap, or if it lies mostly on a displaced neighbour. Under 1,000 cm⁻¹ HSE06's values, which come from its forces, are now and then rough. ", "definitions": "A local mode here lies outside the perfect crystal's phonon bands (over 1% above their top, or in a gap and 2.5% clear of them), and has at least 30% of its kinetic energy on the light atoms and their neighbours. The defect's other atoms may have modes of their own, which are given apart, and only where they were calculated and lie over 2% above the bands. The point group is that of the atoms within about 3 Å of the defect, to 0.05 Å. Modes that it makes degenerate are given as one, at their mean, since the cell's shape and its k-points can split them, and can lower the point group too. Wavenumbers are harmonic unless they're called anharmonic, and are for each element's commonest isotope. Whether a mode shows in infrared absorption or Raman scattering isn't calculated. A light atom's force constants and own wavenumbers are with every other atom held, along its three principal axes, and aren't lines of a spectrum. Its quartiles are those of the wavenumbers among which its kinetic energy along that axis is shared once all atoms move. Inside the host's bands these are rough, since they rest mostly on the perfect crystal's force constants, and are no sharp lines. A small v is a vacancy.", "notes": ["In the search this charge was not stable in r²SCAN, so it may not occur in equilibrium."], "structure_in_r²SCAN": {"shape": "One Be lies 0.39 Å from a 4-fold site of Al, with 3 N at 1.70 to 1.77 Å. One Ge lies on a 4-fold site of Al, with 4 N at 1.87 to 1.89 Å. Those two atoms are 3.11 Å apart.", "point_group": "C1", "atoms_Å": {"Be#1": "0.000 0.000 0.000", "N#2": "-0.025 1.693 -0.188", "N#3": "1.450 -0.880 -0.187", "N#4": "-1.528 -0.880 -0.191", "Ge#5": "-3.086 -0.021 0.387", "N#6": "-0.023 -0.023 2.522"}, "largest_force_left_eV/Å": 0.01}, "electrons_in_r²SCAN": {"net_spin_μB": 1, "moments_in_the_atoms'_spheres_μB": {"N#6": 0.53}, "least_gap_within_one_spin_at_the_k_point_eV": 1.29, "energies_of_other_net_spins_above_it_unrelaxed_eV": {"3 μB": 5.62}}, "top_of_the_host's_phonon_bands_in_r²SCAN": "898 cm⁻¹, from the force constants of a perfect cell of 160 sites. Those lack the long-range field of the longest longitudinal optical waves, which may lie higher, or in a gap. Without that field a gap among the optical bands can also close, and a mode in it then isn't listed.", "local_modes": [{"r²SCAN_wavenumber_cm⁻¹": 595, "degeneracy": 1, "lies": "in the gap between the host's phonon bands, from 577 to 623 cm⁻¹", "shares_of_its_kinetic_energy": {"Be#1": 0.27, "N#4": 0.25, "N#3": 0.03}, "moves_for_a_longest_of_1": {"Be#1": "0.89 0.42 0.15", "N#2": "0.16 0.12 -0.02", "N#3": "0.18 0.09 0.17", "N#4": "-0.26 -0.12 -0.72", "N#6": "-0.02 -0.05 0.09"}, "changes_of_bonds_with_those_moves": {"Be#1–N#2": -0.27, "Be#1–N#3": -0.44, "Be#1–N#4": 1.35}, "direction_of_Be#1's_move": "81° from the c axis", "isotopes_in_r²SCAN": [{"change": "¹⁵N in place of ¹⁴N at N#4", "no_value": "It then mixes with other modes, or no longer counts as local."}], "by_method_cm⁻¹": {"r²SCAN": 595, "HSE06": 597, "PBEsol": 590, "RPBE": 597}, "methods'_range_as_%_of_their_mean": 1.1}], "light_atoms_in_r²SCAN": [{"atom": "Be#1", "neighbours_Å": {"N#2": 1.703, "N#3": 1.707, "N#4": 1.774}, "principal_axes": [{"axis": "-0.48 0.88 0.01", "force_constant_eV/Å²": 15.0, "own_wavenumber_cm⁻¹": 672, "quartiles_cm⁻¹": [550, 720, 760]}, {"axis": "0.88 0.48 -0.05", "force_constant_eV/Å²": 12.0, "own_wavenumber_cm⁻¹": 601, "quartiles_cm⁻¹": [520, 600, 670]}, {"axis": "0.05 0.02 1.00", "force_constant_eV/Å²": 6.54, "own_wavenumber_cm⁻¹": 444, "quartiles_cm⁻¹": [340, 420, 470]}]}], "bonds_by_method_Å": {"mean from Be#1 to N#2 and N#3": {"r²SCAN": 1.705, "HSE06": 1.702, "PBEsol": 1.714, "RPBE": 1.708}}, "host_crystal": {"primitive_cell_Å": ["3.1071 0.0000 0.0000", "-1.5536 2.6908 0.0000", "0.0000 0.0000 4.9789"], "supercell_matrices": {"72 sites": [[-3, -1, -1], [3, 1, -1], [0, -3, 1]]}}, "run_times": ["r²SCAN relaxation, force constants and local modes, in VASP, in the small cell (72 atoms): 1,486 s on 16 vCPUs (Intel Xeon).", "HSE06 relaxation and displacements, in VASP, in the small cell (72 atoms): 694 s on 32 vCPUs (Intel Xeon).", "PBEsol relaxation and displacements, in VASP, in the small cell (72 atoms): 301 s on 16 vCPUs (Intel Xeon).", "RPBE relaxation and displacements, in VASP, in the small cell (72 atoms): 342 s on 16 vCPUs (AMD EPYC).", "r²SCAN single point at another spin, in VASP, in the small cell (72 atoms): 150 s on 16 vCPUs (AMD EPYC)."]}